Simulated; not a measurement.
{"formula": "Na2UB2O7", "space_group": "C2/c", "property": "effective masses", "method": {"name": "r²SCAN without spin–orbit coupling or phonons, as the bare bands' conductivity masses, averaged over each edge's carriers at 300 K", "program": "The DFT code and BoltzTraP2 26.3.1"}, "notes": ["A carrier's mass is the harmonic mean over directions.", "The distance to the next band is the least at one k-point, among the states within 0.1 eV of the edge.", "Values are capped at 50 mₑ. A heavier mass is only rough, and the interpolation's noise can make it far too light.", "In reality an actinide's 5f bands are much changed by spin–orbit coupling and by correlation, which are left out, so the figures for any edge that is made of them are only a rough guide.", "Coordinates of k are in the reciprocal axes of the conventional cell.", "The remaining notes are on the crystal's structure and ground state.", "Where empty 5f levels set the gap, that in r²SCAN can be far narrower than a hybrid functional's, and we haven't tested it against measurement.", "With spin–orbit coupling a gap in r²SCAN is usually too narrow, so it needn't be nearer the real one than the gap without."], "caution": "Some of these results are doubtful; see the notes after them.", "values": {"electron_mass_mₑ": "over 50", "electron_masses_by_direction_mₑ": {"along b": "over 50", "along c": "over 50", "normal to the bc plane": "over 50"}, "electron_density_of_states_mass_mₑ": "over 50", "conduction_bottom_at": "zone-boundary point k = (0.5, 0.5, −0.5)", "distance_to_the_next_conduction_band_eV": 0.0, "hole_mass_mₑ": 1.9, "hole_masses_by_direction_mₑ": {"along b": 1.3, "along [101]": 1.7, "at 5° from [10−1]": 5.0}, "hole_density_of_states_mass_mₑ": 2.1, "effective_density_of_valence_states_at_300_K_per_cm3": 7.8e+19, "valence_top_at": "Γ", "distance_to_the_next_valence_band_eV": 0.12}, "structure": {"cell": {"a": 11.518, "b": 5.017, "c": 10.866, "beta": 108.45}, "sites": [["Na", "8f", 0.0987, 0.253, 0.6682], ["U", "4c", 0.25, 0.25, 0], ["B", "8f", 0.0713, 0.2476, 0.3653], ["O", "4e", 0, 0.122, 0.25], ["O", "8f", 0.0912, 0.486, 0.87], ["O", "8f", 0.118, 0.0866, 0.4707], ["O", "8f", 0.2159, 0.3555, 0.1472]], "relaxed_in": "r²SCAN", "starting_structure": "a guess, made by putting other elements into another crystal's structure, and relaxing or resizing it with learned potentials"}, "ground_state": {"method": "r²SCAN", "program": "dft", "energy_above_hull_meV_per_atom": 0, "magnetic_order": "none"}, "notes_on_the_results": {"notes": ["The conduction band comes within 0.02 eV of its bottom at Γ too.", "Electrons, whose edge lies at the zone-boundary point k = (0.5, 0.5, −0.5): 4100 mₑ along b, 9400 along c and 33000 normal to the bc plane, with a harmonic mean of 7900. Their band comes within 0.02 eV of that edge at Γ, where the gap counts as direct. Their density-of-states mass, with all bands and valleys, is 62 mₑ. Two bands meet at the edge, to within 5 meV.", "The gap of these bands, 2.32 eV, is well under HSE06's with spin–orbit coupling, 3.88, so their edges may be other states than the real ones, or have other shapes."], "on_the_method": {"known_error": "We have no test on bands as narrow as its electrons', whose masses depend strongly on the functional, and whose real carriers often hop as small polarons."}}, "run_times": {"this_property": ["r²SCAN single point with band energies, 6 runs (24 atoms, 36 k-points): from 12 s (bands at 36 k-points) to 45 s (bands at 320 k-points) on 16 vCPUs (Intel Xeon), summing to 2.3 min.", "BoltzTraP2, band interpolation and Boltzmann transport (24 atoms, 7 bands, 388 irreducible k-points): 26 s on 4 vCPUs (AMD EPYC).", "Together these used 38 vCPU-minutes."]}}